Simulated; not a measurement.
{"property": "how strain changes a point defect's energies", "host": "anatase TiO2", "formula": "TiO2", "defect": "vanadium on a site of Ti", "symbol": "V_Ti", "method": "Plane-wave PAW DFT, in a supercell of 162 sites with one k-point away from Γ, Gaussian smearing of 0.01 eV and no symmetry, at 0 K and without vibrations, dispersion or spin–orbit coupling. Each charge starts from its own lowest site, structure and spin, which a search of many sites, rebonded shapes and random moves had found in r²SCAN and HSE06, without strain. HSE06 relaxed the atoms to 0.005 eV/Å without strain, and to 0.01 at each strain of the series. DD-r²SCAN and r²SCAN each moved the atoms again, without strain. Each method has its own lattice and elastic constants, and its cutoff's middle is 510 eV in HSE06, 570 eV in DD-r²SCAN and 570 eV in r²SCAN. DD-r²SCAN is a dielectric-dependent global hybrid on r²SCAN, whose 16.6% of exact exchange is the inverse of r²SCAN's optical permittivity. Each relaxed cell was searched for lower electronic states, with an open shell's net spin held. A strained one starts from the unstrained structure and magnetic order, so another form may come lower under strain. Dipoles come from the stress less the perfect supercell's, averaged over the defect's own symmetry. Charged formation energies have Kumagai and Oba's correction, with r²SCAN's static permittivity and its slope in the strain. Their dipoles take the band edge's own slope, in place of the program's estimated offset.", "known_error": "Against measurements, and as a share of their mean size, HSE06 missed the volumes of 12 dopants in Si, Ge, GaAs and diamond by 20% on average, the pressure shifts of 16 levels in Si, Ge, GaAs and InP by 19%, and the traceless dipoles of 6 defects in Si and diamond by 26%, with every clear sign right. Most of those levels' shifts are largely the band's own. No other host was checked, and so no oxide or nitride.", "definitions": "Strain and stress are positive in tension. The conventional cell's a lies along x and its b in the plane of x and y, and tensors are listed as xx, yy, zz, yz, xz and xy. The elastic dipole is minus the formation energy's slope in the strain, with the atoms' chemical potentials fixed. The relaxation volume is that energy's slope in the pressure, where 1 Å³ is 6.24 meV/GPa. It's the crystal's change of volume at a fixed number of sites. An atom's listed neighbours are only its nearest, and may leave out bonds that are over about a tenth longer. A charged defect's values depend on where its electrons go, and have the Fermi level tied to the valence band's top unless they name the conduction band. Where a strain splits either edge, dipoles and slopes take its mean, while the series takes the highest valence state and the lowest conduction one. Under biaxial strain the crystal is a film on the named plane with a free face, and under uniaxial stress a bar along the named direction with free sides, both by linear elasticity. Slopes are for the printed orientation under each equivalent plane or direction. The series takes at each sign the one that lowers the energy most, as if the defect could turn. Each charge is oriented and turned by itself, so the difference of two charges' printed slopes needn't be a level's. The values hold only for the printed form and its copies under the host's symmetry. Any form on an unlike site or along an unlike bond wasn't strained, though it can lie close in energy and have slopes of the other sign.", "notes": ["This host's static permittivity grows quickly under tension, and its inverse is extrapolated linearly, so charged states' values there are less sure.", "By the search it can also take the charge +2, at which it wasn't strained.", "All the methods share a supercell and k-point that needn't have the host's symmetry. Where an unpaired electron has nearly equal orbitals to choose from, that can pick one or turn the dipole."], "host_crystal": {"space_group": "I4_1/amd", "a_b_c_Å": {"HSE06": [3.759, 3.759, 9.586], "DD-r²SCAN": [3.758, 3.758, 9.541], "r²SCAN": [3.777, 3.777, 9.581]}, "volume_per_atom_Å3": {"HSE06": 11.29, "DD-r²SCAN": 11.23, "r²SCAN": 11.39}, "bulk_modulus_GPa": {"HSE06": 201, "DD-r²SCAN": 204, "r²SCAN": 189}, "elastic_constants_in_HSE06_GPa": {"C11": 371, "C12": 164, "C13": 159, "C33": 227, "C44": 53, "C66": 67}, "band_gap_eV": {"HSE06": 3.71, "DD-r²SCAN": 4.0, "r²SCAN": 2.52}, "gap_under_pressure_meV_per_GPa": {"HSE06": -1.3, "DD-r²SCAN": -1.5, "r²SCAN": -3.4}, "dipole_to_add_per_unit_charge_for_the_conduction_band_in_HSE06_eV": [3.4, 3.4, -2.6, 0.0, 0.0, 0.0]}, "states": [{"charge": 1, "net_spin_μB": 0, "structure_in_HSE06": {"point_group_within_0.1_Å": "2", "in_words": "One V has 2 O at 1.73 Å and 4 O at 1.90 to 1.99 Å, and lies on a site of Ti, which in the perfect crystal has 6 neighbours at a mean 1.94 Å.", "nearest_atoms_Å": ["V 0.00 0.00 0.00", "O -0.11 -1.70 -0.32", "O 1.70 0.11 0.32", "O -0.11 0.07 -1.89", "O -0.07 0.11 1.89", "O -1.94 0.11 0.41", "O -0.11 1.94 -0.41"]}, "Bader_charges_and_volumes_in_HSE06": "V +2.47 e and 6.2 Å³; the perfect host's O -1.23 e and 13.6 Å³; the perfect host's Ti +2.45 e and 6.8 Å³", "elastic_dipole_eV": {"HSE06": [-3.0, -3.0, -1.4, 0.5, 0.5, -0.1], "DD-r²SCAN": [-3.8, -3.8, -1.7, 0.6, 0.6, 0.0], "r²SCAN": [-3.5, -3.5, -1.3, 0.5, 0.5, 0.0]}, "relaxation_volume_Å3": {"HSE06": -1.6, "DD-r²SCAN": -1.9, "r²SCAN": -1.7}, "relaxation_volume_with_the_Fermi_level_at_the_conduction_band_Å3": {"HSE06": -1.8, "DD-r²SCAN": -2.2, "r²SCAN": -2.3}, "slopes_of_the_formation_energy": {"meV_per_%_of_biaxial_strain": {"(0 0 1)": {"HSE06": 40, "DD-r²SCAN": 52, "r²SCAN": 51}}, "meV_per_%_of_strain_under_uniaxial_stress": {"[1 0 0], [0 1 0]": {"HSE06": 16, "DD-r²SCAN": 21, "r²SCAN": 21}}}}, {"charge": 0, "net_spin_μB": 1, "structure_in_HSE06": {"point_group_within_0.04_Å": "m", "in_words": "One V has 6 O at 1.77 to 2.07 Å, and lies on a site of Ti, which in the perfect crystal has 6 neighbours at a mean 1.94 Å. The largest moments, in μB, are 0.93 on V.", "nearest_atoms_Å": ["V 0.00 0.00 0.00", "O -1.72 0.00 0.43", "O 0.09 0.00 -1.86", "O 0.12 -1.90 -0.35", "O 0.12 1.90 -0.35", "O 1.93 0.00 0.47", "O 0.08 0.00 2.07"]}, "Bader_charges_and_volumes_in_HSE06": "V +2.29 e and 6.9 Å³", "elastic_dipole_eV": {"HSE06": [-2.9, 0.5, -1.3, 0.0, -0.4, 0.0], "DD-r²SCAN": [-3.2, 0.4, -1.4, 0.0, -0.5, 0.0], "r²SCAN": [-3.0, 0.4, -1.3, 0.0, -0.6, 0.0]}, "relaxation_volume_Å3": {"HSE06": -1.0, "DD-r²SCAN": -1.1, "r²SCAN": -1.1}, "slopes_of_the_formation_energy": {"meV_per_%_of_biaxial_strain": {"(0 0 1)": {"HSE06": 6, "DD-r²SCAN": 9, "r²SCAN": 7}}, "meV_per_%_of_strain_under_uniaxial_stress": {"[1 0 0]": {"HSE06": 23, "DD-r²SCAN": 25, "r²SCAN": 23}, "[0 1 0]": {"HSE06": -18, "DD-r²SCAN": -18, "r²SCAN": -17}}}}, {"charge": -1, "net_spin_μB": 2, "structure_in_HSE06": {"point_group_within_0.04_Å": "mm2", "in_words": "One V has 6 O at 1.93 to 2.07 Å, and lies on a site of Ti, which in the perfect crystal has 6 neighbours at a mean 1.94 Å. The largest moments, in μB, are 1.74 on V.", "nearest_atoms_Å": ["V 0.00 0.00 0.00", "O 0.00 0.00 -1.93", "O -1.90 0.00 0.47", "O 1.90 0.00 0.48", "O 0.00 -1.96 -0.39", "O 0.00 1.96 -0.39", "O 0.00 0.00 2.07"]}, "Bader_charges_and_volumes_in_HSE06": "V +2.03 e and 7.8 Å³", "elastic_dipole_eV": {"HSE06": [3.1, 6.4, -0.1, 0.0, 0.0, 0.0], "DD-r²SCAN": [3.0, 6.4, -0.2, 0.0, 0.0, 0.0], "r²SCAN": [1.4, 5.2, -1.6, 0.0, 0.0, 0.0]}, "relaxation_volume_Å3": {"HSE06": 1.4, "DD-r²SCAN": 1.3, "r²SCAN": 0.1}, "relaxation_volume_with_the_Fermi_level_at_the_conduction_band_Å3": {"HSE06": 1.6, "DD-r²SCAN": 1.5, "r²SCAN": 0.6}, "slopes_of_the_formation_energy": {"meV_per_%_of_biaxial_strain": {"(0 0 1)": {"HSE06": -97, "DD-r²SCAN": -97, "r²SCAN": -89}}, "meV_per_%_of_strain_under_uniaxial_stress": {"[1 0 0]": {"HSE06": -18, "DD-r²SCAN": -18, "r²SCAN": -13}, "[0 1 0]": {"HSE06": -58, "DD-r²SCAN": -60, "r²SCAN": -59}}}}], "levels": [{"transition": "(+1/0)", "above_the_valence_band_eV": {"HSE06": 2.09, "DD-r²SCAN": 2.22, "r²SCAN": 1.84}, "growth_of_its_distance_from_the_valence_band_meV_per_GPa": {"HSE06": 4, "DD-r²SCAN": 5, "r²SCAN": 4}, "growth_of_its_distance_from_the_conduction_band_meV_per_GPa": {"HSE06": -5, "DD-r²SCAN": -7, "r²SCAN": -8}}, {"transition": "(0/-1)", "above_the_valence_band_eV": {"HSE06": 3.0, "DD-r²SCAN": 3.08, "r²SCAN": 2.43}, "growth_of_its_distance_from_the_valence_band_meV_per_GPa": {"HSE06": 15, "DD-r²SCAN": 15, "r²SCAN": 7}, "growth_of_its_distance_from_the_conduction_band_meV_per_GPa": {"HSE06": -16, "DD-r²SCAN": -16, "r²SCAN": -11}}], "agreement_of_the_methods": "Each of the defect's volumes and slopes has 3 methods. Of the 17 that aren't close to zero, they agree on every sign, and their range is a median 25% of the largest size. They agree on the order of the charges' volumes.", "series_in_HSE06": {"hydrostatic_pressure": {"volume_change_%": [-1.5, 0.0, 1.5], "pressure_GPa": [3.09, 0.0, -2.93], "band_gap_eV": [3.703, 3.708, 3.711], "charge_+1": {"change_in_formation_energy_meV": [-35, 0, 24], "the_same_at_the_conduction_band_meV": [-40, 0, 27], "mean_distance_from_V_to_its_4_nearest_O_Å": [1.816, 1.814, 1.812]}, "charge_0": {"change_in_formation_energy_meV": [-21, 0, 16], "mean_distance_from_V_to_its_4_nearest_O_Å": [1.872, 1.877, 1.882]}, "charge_-1": {"change_in_formation_energy_meV": [25, 0, -29], "mean_distance_from_V_to_its_6_nearest_O_Å": [1.975, 1.986, 1.997]}, "(+1/0)_above_the_valence_band_eV": [2.099, 2.085, 2.077], "(0/-1)_above_the_valence_band_eV": [3.048, 3.002, 2.957]}, "biaxial_strain_on_(0 0 1)": {"strain_%": [-2.0, -1.0, 0.0, 1.0, 2.0], "stress_GPa": [-6.25, -3.12, 0.0, 3.17, 6.36], "volume_change_per_unit_strain": 0.6, "band_gap_eV": [3.934, 3.819, 3.708, 3.61, 3.522], "rise_of_the_valence_top_beyond_its_mean_slope_meV": [-16, -7, 0, -5, -17], "charge_+1": {"change_in_formation_energy_meV": [-176, -70, 0, 16, -16], "the_same_at_the_conduction_band_meV": [50, 41, 0, -81, -202], "mean_distance_from_V_to_its_4_nearest_O_Å": [1.872, 1.848, 1.814, 1.795, 1.782]}, "charge_0": {"change_in_formation_energy_meV": [-19, -8, 0, 4, -1], "mean_distance_from_V_to_its_4_nearest_O_Å": [1.867, 1.872, 1.877, 1.881, 1.885]}, "charge_-1": {"change_in_formation_energy_meV": [204, 102, 0, -93, -183], "mean_distance_from_V_to_its_6_nearest_O_Å": [1.973, 1.98, 1.986, 1.992, 1.999]}, "(+1/0)_above_the_valence_band_eV": [2.242, 2.147, 2.085, 2.073, 2.1], "(0/-1)_above_the_valence_band_eV": [3.226, 3.112, 3.002, 2.905, 2.82]}, "uniaxial_stress_along_[1 0 0]_unless_another_is_named": {"strain_%": [-1.0, 0.0, 1.0], "stress_GPa": [-2.52, 0.0, 2.47], "volume_change_per_unit_strain": 0.24, "band_gap_eV": [3.755, 3.708, 3.671], "rise_of_the_valence_top_beyond_its_mean_slope_meV": [-5, 0, -3], "charge_+1": {"change_in_formation_energy_meV": [-38, 0, -9], "the_same_at_the_conduction_band_meV": [9, 0, -46], "mean_distance_from_V_to_its_4_nearest_O_Å": [1.835, 1.814, 1.824]}, "charge_0": {"direction": ["[1 0 0]", null, "[0 1 0]"], "change_in_formation_energy_meV": [-25, 0, -18], "mean_distance_from_V_to_its_4_nearest_O_Å": [1.879, 1.877, 1.883]}, "charge_-1": {"direction": ["[1 0 0]", null, "[0 1 0]"], "change_in_formation_energy_meV": [23, 0, -55], "mean_distance_from_V_to_its_6_nearest_O_Å": [1.984, 1.986, 1.989]}, "(+1/0)_above_the_valence_band_eV": [2.098, 2.085, 2.077], "(0/-1)_above_the_valence_band_eV": [3.051, 3.002, 2.965]}}, "run_times": ["HSE06 relaxation and search for lower states of the perfect supercell, in the DFT code (162 atoms): 39 s on one H200.", "HSE06 relaxation and search for lower states, in the DFT code, 3 runs (162 atoms): 43 to 56 s each on one H100.", "HSE06 relaxations and searches for lower states under strain of the perfect supercell, in the DFT code, 3 runs (162 atoms): 61 to 113 s each on one H200.", "HSE06 relaxations and searches for lower states under strain, in the DFT code, 3 runs (162 atoms): 288 to 409 s each on one H100.", "HSE06 relaxations and searches for lower states under strain of the perfect supercell, in the DFT code (162 atoms): 71 s on one H100.", "DD-r²SCAN relaxation and search for lower states of the perfect supercell, in the DFT code (162 atoms): 51 s on one H200.", "DD-r²SCAN relaxation and search for lower states, in the DFT code, 3 runs (162 atoms): 55 to 80 s each on one H100.", "r²SCAN relaxation and search for lower states of the perfect supercell, in the DFT code (162 atoms): 199 s on 8 vCPUs (AMD EPYC).", "r²SCAN relaxation and search for lower states, in the DFT code, 3 runs (162 atoms): 422 to 652 s each on 8 vCPUs (AMD EPYC)."]}